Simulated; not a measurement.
{"material": "LaSi2", "structure_type": "ThSi2 type", "space_group": "I4_1/amd (141)", "method": "Plane-wave PAW DFT, on a perfect, fully ordered crystal. r²SCAN, PBEsol and RPBE each relaxed it at 0 K within its space group, and searched its primitive cell for a lower electronic or magnetic state. Each keeps its own lattice. The main method is r²SCAN, whose lattice and moments any further method takes, with no such search. Spin–orbit coupling is left out unless it's named. The values are thermal means at 295 K over the interpolated bands' Fermi surface, of both spins. ρλ is the resistivity times the mean free path if every state has the same path, and at equal specularity and reflection a lower one usually means that walls and grain boundaries cost less. Its mean is that of the mean conductivity. The ballistic conductance is per area of the named plane. Sheets are counted in the double-zone scheme where the space group sticks bands together. A separate HSE06 run did search for a lower state, and the doubts give its result. These values have no lab check of their own.", "conventional_cell_by_method": {"r²SCAN": {"a_A": 4.3764, "c_A": 13.6957}, "PBEsol": {"a_A": 4.2625, "c_A": 13.8692}, "RPBE": {"a_A": 4.3755, "c_A": 13.9418}}, "primitive_cell_in_r²SCAN": {"vectors_A": [[-2.1882, 2.1882, 6.8479], [2.1882, -2.1882, 6.8479], [2.1882, 2.1882, -6.8479]], "fractional_sites": [["La", 0.5, 0.5, 0.0], ["La", 0.25, 0.75, 0.5], ["Si", 0.8352, 0.3352, 0.5], ["Si", 0.0852, 0.0852, 0.0], ["Si", 0.6648, 0.1648, 0.5], ["Si", 0.9148, 0.9148, 0.0]]}, "by_method": {"r²SCAN": {"rho_lambda_1e-16_ohm_m2": {"along a": 13.9, "along c": 15.2, "mean": 14.3}, "ballistic_conductance_1e15_S_m2": {"(001)": 0.498, "(100)": 0.532, "(110)": 0.538, "(101)": 0.522, "(111)": 0.537, "mean over all planes": 0.523}, "area_of_both_spins_per_A2": 21.3, "mean_speed_1e5_m_s": 7.29, "states_per_eV_and_atom": 0.458}, "PBEsol": {"rho_lambda_1e-16_ohm_m2": {"along a": 12.2, "along c": 11.5, "mean": 11.9}, "ballistic_conductance_1e15_S_m2": {"(001)": 0.62, "(100)": 0.615, "(110)": 0.623, "(101)": 0.613, "(111)": 0.624, "mean over all planes": 0.628}, "area_of_both_spins_per_A2": 25.6, "mean_speed_1e5_m_s": 6.93, "states_per_eV_and_atom": 0.541}, "RPBE": {"rho_lambda_1e-16_ohm_m2": {"along a": 13.5, "along c": 13.5, "mean": 13.5}, "ballistic_conductance_1e15_S_m2": {"(001)": 0.544, "(100)": 0.553, "(110)": 0.559, "(101)": 0.548, "(111)": 0.559, "mean over all planes": 0.556}, "area_of_both_spins_per_A2": 22.7, "mean_speed_1e5_m_s": 6.65, "states_per_eV_and_atom": 0.533}, "r²SCAN with spin–orbit coupling": {"rho_lambda_1e-16_ohm_m2": {"along a": 13.9, "along c": 15.4, "mean": 14.4}, "ballistic_conductance_1e15_S_m2": {"(001)": 0.495, "(100)": 0.53, "(110)": 0.537, "(101)": 0.52, "(111)": 0.536, "mean over all planes": 0.521}, "area_of_both_spins_per_A2": 21.2, "mean_speed_1e5_m_s": 7.28, "states_per_eV_and_atom": 0.457}, "LAK": {"rho_lambda_1e-16_ohm_m2": {"along a": 14.2, "along c": 15.8, "mean": 14.7}, "ballistic_conductance_1e15_S_m2": {"(001)": 0.48, "(100)": 0.521, "(110)": 0.527, "(101)": 0.511, "(111)": 0.526, "mean over all planes": 0.51}, "area_of_both_spins_per_A2": 20.8, "mean_speed_1e5_m_s": 7.69, "states_per_eV_and_atom": 0.417}, "TASK": {"rho_lambda_1e-16_ohm_m2": {"along a": 14.7, "along c": 16.2, "mean": 15.1}, "ballistic_conductance_1e15_S_m2": {"(001)": 0.464, "(100)": 0.507, "(110)": 0.51, "(101)": 0.496, "(111)": 0.509, "mean over all planes": 0.496}, "area_of_both_spins_per_A2": 20.2, "mean_speed_1e5_m_s": 8.27, "states_per_eV_and_atom": 0.37}, "HSE06": {"rho_lambda_1e-16_ohm_m2": {"along a": 13.9, "along c": 17.0, "mean": 14.8}, "ballistic_conductance_1e15_S_m2": {"(001)": 0.46, "(100)": 0.524, "(110)": 0.535, "(101)": 0.512, "(111)": 0.532, "mean over all planes": 0.507}, "area_of_both_spins_per_A2": 20.7, "mean_speed_1e5_m_s": 8.49, "states_per_eV_and_atom": 0.367}}, "mean_rho_lambda": {"range_across_methods_as_percent_of_their_mean": 23.0, "over_copper's_in_the_same_functional": {"r²SCAN": 2.18, "PBEsol": 1.83, "RPBE": 1.95, "r²SCAN with spin–orbit coupling": 2.19, "LAK": 2.23, "TASK": 2.3, "HSE06": 2.25}}, "sheets_in_r²SCAN_at_0_K_with_at_least_1_percent_of_the_area": [{"copies": 1, "form": "open", "percent_of_the_area": 63.0, "mean_speed_1e5_m_s": 7.74}, {"copies": 1, "form": "open", "percent_of_the_area": 31.0, "mean_speed_1e5_m_s": 6.67}, {"copies": 1, "form": "closed, around holes", "percent_of_the_area": 3.9, "mean_speed_1e5_m_s": 5.18}, {"copies": 8, "form": "closed, around electrons", "percent_of_the_area": 1.9, "mean_speed_1e5_m_s": 3.73}], "percent_of_the_projected_states_within_0.1_eV_of_the_Fermi_level_in_r²SCAN": {"La s": 1, "La p": 1, "La d": 36, "La f": 11, "Si s": 15, "Si p": 31, "Si d": 4}, "notes_on_the_results": {"doubts": ["In HSE06 the program warned of a possible lower state, with a gap or unpaired spins, though true metals can get that warning too. A search of the primitive cell found none."]}, "run_times": ["r²SCAN relaxation of the crystal, with a search for lower electronic states, in the DFT code (6 atoms): 569 s on 16 vCPUs (AMD EPYC).", "PBEsol relaxation of the crystal, with a search for lower electronic states, in the DFT code (6 atoms): 179 s on 32 vCPUs (AMD EPYC).", "RPBE relaxation of the crystal, with a search for lower electronic states, in the DFT code (6 atoms): 230 s on 32 vCPUs (AMD EPYC).", "r²SCAN Fermi surface, in the DFT code (6 atoms): 30 s on 16 vCPUs (AMD EPYC).", "PBEsol Fermi surface, in the DFT code (6 atoms): 24 s on 16 vCPUs (AMD EPYC).", "RPBE Fermi surface, in the DFT code (6 atoms): 21 s on 16 vCPUs (AMD EPYC).", "r²SCAN with spin–orbit coupling Fermi surface, in the DFT code (6 atoms): 72 s on 16 vCPUs (AMD EPYC).", "LAK Fermi surface, in the DFT code (6 atoms): 38 s on 16 vCPUs (Intel Xeon).", "TASK Fermi surface, in the DFT code (6 atoms): 24 s on 16 vCPUs (AMD EPYC).", "HSE06 Fermi surface, in the DFT code (6 atoms): 47 s on 16 vCPUs (AMD EPYC).", "HSE06 Fermi surface after a search for lower electronic states, in the DFT code (6 atoms): 143 s on 16 vCPUs (AMD EPYC)."]}